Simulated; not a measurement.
{"material": "P2₁/c ZnAs₂(100) on F-43m ZnSe(100)", "family": "junctions of semiconductors and insulators", "design": {"substrate": "ZnSe", "film": "ZnAs2", "fit": 1}, "method": "One abrupt interface between two stoichiometric slabs in vacuum, at 0 K, with the film strained to the substrate. Indices are on the axes of each space group's standard setting. Each crystal was relaxed beforehand in r²SCAN+rVV10 in VASP. The learned potential PET-MAD ranked its faces and endings, and with D3 chose the arrangement, and but for magnetic metals and some other magnets set the film's thinning and inner displacements and each slab's far face, which DFT holds as they are. r²SCAN+rVV10 in our DFT code (PAW, 480 eV, dipole correction) relaxed up to 6 Å on each side of the interface, and the same atoms of each slab alone, for up to three pairs of endings. The values are those of the pair with the highest work of separation less the cost of its two cuts, which is the potential's less what the bare slabs gain in DFT. Band edges are those of the unstrained bulk crystals in HSE06, plus any spin–orbit shift from r²SCAN in VASP, lined up by the atoms' potentials in each slab's middle, and followed to the interface along any field there.", "check_against_measurements": {"summary": "The valence offsets were compared with published measurements on 103 pairs, whatever face was measured, and the conduction offsets on 40, many of them derived from measured gaps. They were 0.91 and 0.93 eV off (root mean square). Half of the valence offsets were within 0.38 eV, but 19 missed by over 1 eV, and the worst by 3.9 eV. Sorted afterwards, those with a face that is said to be made neutral by a partly filled plane, or with a warning of a field, did no better than predicting no change, and those with a gap of over 6 eV were about 1.2 eV off. The work and the dipole are unchecked. About a fifth of the library was added after this comparison: most of its magnets, ordered alloys and semimetals, every crystal of over 24 atoms, and those with Pr, Nd or a noble gas.", "properties": {"valence offset": {"bar": "missed, with a mean error in a change of 0.92 eV, against a bar of 0.35 and 1.76 for predicting no change", "least_change_taken_as_resolved": "0.95 eV"}, "conduction offset": {"bar": "missed, with a mean error in a change of 0.70 eV, against a bar of 0.35 and 1.42 for predicting no change", "least_change_taken_as_resolved": "0.95 eV"}}}, "known_limit": "Our DFT code often warns that a k-mesh, which is shifted off Γ, lacks the crystal's symmetry. For 107 bulk crystals with that warning, the HSE06 gaps were within 0.1 eV of VASP's. Its effect on the slabs is untested.", "warnings": ["Nothing tests how far the two crystals would react in time, or whether this interface could be grown. Other faces, endings or oxygen contents can give very different values."], "caution": "Some of these results are doubtful; see the notes after them.", "substrate": {"formula": "ZnSe", "space_group": "F-43m", "lattice_lengths_A": [5.645, 5.645, 5.645], "face": "(100)", "cells_in_the_ending": 2, "outer_planes_before_relaxing": "Zn, Se₂ at 1.4 Å, Zn₂ at 2.8 Å", "on_the_relaxed_bare_face": "each element's outermost atom lies at a depth of 0.0 Å for Zn and 0.1 Å for Se", "hse06_gap_eV": 2.34, "r2scan_rvv10_gap_without_spin_orbit_coupling_eV": 1.87, "spin_orbit_coupling_included": true, "bare_ionisation_energy_eV": 5.84, "bare_electron_affinity_eV": 3.5}, "film": {"formula": "ZnAs2", "space_group": "P2_1/c", "lattice_lengths_A": [9.262, 7.651, 7.978], "face": "(100)", "cells_in_the_ending": 1, "outer_planes_before_relaxing": "Zn₂As₂, As₄ at 1.3 Å, Zn₂As₂ at 2.8 Å", "on_the_relaxed_bare_face": "each element's outermost atom lies at a depth of 0.0 Å for As and 0.6 Å for Zn", "note": "The lattice lengths are the unstrained crystal's, and the bare levels the strained film's.", "hse06_gap_eV": 0.88, "r2scan_rvv10_gap_without_spin_orbit_coupling_eV": 0.49, "spin_orbit_coupling_included": true, "bare_ionisation_energy_eV": 4.63, "bare_electron_affinity_eV": 3.75}, "fit": "1 cell of ZnAs₂(100) on 4 of ZnSe(100), with [001] along [01-1], in 63.7 Å² and 128 atoms; the film is strained by +4.3% and +0.1% in the plane and −1.9% along its normal", "values": {"valence_offset_eV": 0.54, "conduction_offset_eV": -0.92, "work_of_separation_J_per_m2": 0.55, "shortest_distance_across_A": 2.41, "interface_dipole_eV": -0.67, "alignment": "straddling (type I), with the lower conduction edge in ZnAs₂ and the higher valence edge in ZnAs₂"}, "standard_errors": {}, "definitions": {"valence_offset_eV": "The film's valence edge less the substrate's.", "conduction_offset_eV": "The film's conduction edge less the substrate's.", "work_of_separation_J_per_m2": "The energy to part the interface into two relaxed slabs, with the film still strained.", "shortest_distance_across_A": "The shortest distance between an atom of the substrate and one of the film.", "interface_dipole_eV": "How far joining raises the film's levels against the substrate's, from where a common vacuum level puts them."}, "search": ["the learned potential PET-MAD, with D3's dispersion, relaxed 32 placings of 2 pairs of endings, and has a work of separation of 0.55 J/m² for this one", "ZnSe(100) is made neutral by a partly filled outer plane, and ends, before relaxing and in 2 cells of its face, in Zn, Se₂ at 1.4 Å, Zn₂ at 2.8 Å", "ZnAs₂ ends, before relaxing and in one cell of its face, in Zn₂As₂, As₄ at 1.3 Å, Zn₂As₂ at 2.8 Å"], "other_endings": ["in the same DFT with ZnSe ending in Se, Zn₂ at 1.4 Å, Se₂ at 2.8 Å, which ranks 0.11 J/m² behind: valence offset +1.36 eV, conduction offset −0.10 eV, dipole −1.25 eV and work of separation 0.72 J/m², with a bare ionisation energy of 7.24 eV for ZnSe and Zn–Se nearest across (its joined cell's furthest atom, of Se, moved 0.91 Å)"], "bonding": "shortest distance across 2.41 Å (As–Zn, the film's atom first); contacts within 1.17 times their covalent radii and 0.7 Å of both atoms' shortest: As–Zn 3.1 per nm² at 2.41–2.46 Å, Zn–Se 1.6 per nm² at 2.72 Å", "structure": {"cell_A": [[0.0, 7.983, 0.0], [-7.983, 0.0, 0.0], [0.0, 0.0, 57.6]], "symbols": "Zn Se Se Zn Zn Se Se Zn Zn Se Se Zn Zn Se Se Zn Zn Se Se Zn Zn Se Se Zn Zn Se Se Zn Zn Se Se Zn Zn Se Se Zn Zn Se Se Zn Zn Se Se Zn Zn Se Se Zn Zn Se Se Zn Zn Se Se Zn Zn Zn As As As As As As Zn Zn As As As As Zn Zn As As As As As As Zn Zn Zn Zn As As As As As As Zn Zn As As As As Zn Zn As As As As As As Zn Zn Zn Zn As As As As As As Zn Zn As As As As Zn Zn As As As As As As Zn Zn", "substrate_atoms": 56, "positions_from_the_learned_potential_A": [[-5.99, 2.0, 6.59], [-0.25, 2.0, 6.71], [-7.75, 5.99, 6.71], [-4.0, 3.99, 8.17], [-0.0, 3.99, 8.18], [-5.99, 3.98, 9.6], [-2.0, 4.0, 9.6], [-5.99, 2.0, 11.02], [-5.99, 5.99, 11.02], [-0.0, 2.0, 12.43], [-0.0, 5.99, 12.43], [-3.99, 3.99, 13.84], [0.0, 3.99, 13.84], [-5.99, 3.99, 15.25], [-2.0, 3.99, 15.25], [-2.0, 5.99, 16.66], [-2.0, 2.0, 16.66], [0.0, 2.0, 18.07], [0.0, 5.99, 18.07], [-3.97, 3.99, 19.48], [-0.01, 3.99, 19.45], [-6.0, 3.99, 20.84], [-1.97, 3.98, 20.89], [-1.89, 5.98, 22.32], [-1.9, 2.02, 22.34], [-7.95, 1.76, 23.8], [-7.94, 6.16, 23.81], [-0.28, 3.96, 24.46], [-2.0, 5.99, 6.59], [-4.24, 5.99, 6.71], [-3.75, 2.0, 6.71], [-0.0, 7.98, 8.17], [-4.0, 0.0, 8.18], [-2.0, 7.97, 9.6], [-5.99, 0.01, 9.6], [-2.0, 5.99, 11.02], [-2.0, 2.0, 11.02], [-3.99, 5.99, 12.43], [-3.99, 2.0, 12.43], [0.0, 0.0, 13.84], [-3.99, 0.0, 13.84], [-2.0, 7.98, 15.25], [-5.99, 0.0, 15.25], [-5.99, 2.0, 16.66], [-5.99, 5.99, 16.66], [-3.99, 5.99, 18.07], [-3.99, 2.0, 18.07], [-7.98, 0.0, 19.5], [-3.99, 0.0, 19.48], [-2.0, 0.01, 20.92], [-5.97, 7.97, 20.9], [-6.08, 2.03, 22.27], [-6.03, 5.93, 22.3], [-3.96, 5.72, 23.64], [-4.04, 2.25, 23.71], [-4.27, 7.95, 24.13], [-0.2, 5.75, 50.45], [-6.51, 1.76, 50.45], [-0.88, 1.73, 51.01], [-5.82, 5.72, 51.01], [-1.28, 3.71, 49.59], [-5.43, 7.7, 49.59], [-1.25, 7.77, 49.54], [-5.45, 3.78, 49.54], [-3.36, 7.73, 48.24], [-3.34, 3.74, 48.24], [-7.39, 3.76, 47.98], [-7.3, 7.75, 47.98], [-3.31, 5.74, 46.9], [-3.39, 1.75, 46.91], [-7.33, 1.76, 46.63], [-7.36, 5.75, 46.63], [-1.48, 1.76, 45.35], [-5.22, 5.75, 45.35], [-1.46, 5.74, 45.31], [-5.24, 1.75, 45.31], [-2.0, 7.75, 44.01], [-4.7, 3.76, 44.01], [-2.18, 3.74, 44.0], [-4.52, 7.73, 44.0], [-0.53, 7.74, 42.04], [-6.17, 3.76, 42.04], [-0.71, 3.74, 42.02], [-5.99, 7.73, 42.02], [-1.25, 5.75, 40.72], [-5.45, 1.76, 40.72], [-1.23, 1.74, 40.68], [-5.47, 5.74, 40.68], [-3.36, 1.75, 39.36], [-3.34, 5.74, 39.36], [-7.38, 5.75, 39.14], [-7.31, 1.75, 39.15], [-3.32, 7.74, 38.02], [-3.39, 3.75, 38.02], [-7.34, 3.75, 37.8], [-7.35, 7.74, 37.8], [-1.48, 3.76, 36.48], [-5.22, 7.75, 36.48], [-1.46, 7.73, 36.44], [-5.24, 3.75, 36.44], [-2.0, 1.76, 35.14], [-4.7, 5.76, 35.14], [-2.18, 5.74, 35.12], [-4.52, 1.75, 35.12], [-0.53, 1.76, 33.17], [-6.17, 5.75, 33.17], [-0.71, 5.74, 33.15], [-5.99, 1.75, 33.15], [-1.25, 7.75, 31.85], [-5.45, 3.76, 31.85], [-1.23, 3.74, 31.81], [-5.47, 7.73, 31.81], [-3.36, 3.74, 30.56], [-3.35, 7.73, 30.5], [-7.36, 7.75, 30.25], [-7.31, 3.77, 30.27], [-3.29, 1.78, 29.19], [-3.45, 5.7, 29.18], [-7.29, 5.75, 28.92], [-7.33, 1.79, 28.95], [-1.48, 5.76, 27.71], [-5.22, 1.88, 27.65], [-1.4, 1.79, 27.6], [-5.27, 5.61, 27.5], [-1.87, 3.82, 26.32], [-4.9, 7.79, 26.43], [-2.48, 7.76, 26.74], [-4.28, 3.62, 26.03]], "relaxed_positions_A": [[-5.99, 2.0, 6.59], [-0.25, 2.0, 6.71], [-7.75, 5.99, 6.71], [-4.0, 3.99, 8.17], [-0.0, 3.99, 8.18], [-5.99, 3.98, 9.6], [-2.0, 4.0, 9.6], [-5.99, 2.0, 11.02], [-5.99, 5.99, 11.02], [0.0, 2.0, 12.43], [0.0, 5.99, 12.43], [-3.99, 3.99, 13.84], [0.0, 3.99, 13.84], [-5.99, 3.99, 15.25], [-2.0, 3.99, 15.25], [-2.0, 5.99, 16.66], [-2.0, 2.0, 16.66], [0.0, 2.0, 18.07], [0.0, 5.99, 18.07], [-3.97, 3.99, 19.49], [-0.01, 3.99, 19.45], [-6.01, 3.99, 20.85], [-1.96, 3.98, 20.88], [-1.89, 5.98, 22.32], [-1.89, 2.01, 22.34], [-7.94, 1.75, 23.81], [-7.94, 6.17, 23.82], [-0.3, 3.96, 24.46], [-2.0, 5.99, 6.59], [-4.24, 5.99, 6.71], [-3.75, 2.0, 6.71], [-0.0, 7.98, 8.17], [-4.0, 0.0, 8.18], [-2.0, 7.97, 9.6], [-5.99, 0.01, 9.6], [-2.0, 5.99, 11.02], [-2.0, 2.0, 11.02], [-3.99, 5.99, 12.43], [-3.99, 2.0, 12.43], [0.0, 0.0, 13.84], [-3.99, 0.0, 13.84], [-2.0, 7.98, 15.25], [-5.99, 0.0, 15.25], [-5.99, 2.0, 16.66], [-5.99, 5.99, 16.66], [-3.99, 5.99, 18.07], [-3.99, 2.0, 18.07], [-7.98, 0.0, 19.5], [-3.99, -0.0, 19.49], [-2.0, 0.01, 20.92], [-5.97, 7.97, 20.91], [-6.08, 2.03, 22.28], [-6.04, 5.93, 22.31], [-3.95, 5.71, 23.66], [-4.03, 2.25, 23.71], [-4.25, 7.96, 24.12], [-0.21, 5.76, 50.49], [-6.53, 1.77, 50.49], [-0.9, 1.74, 51.05], [-5.84, 5.73, 51.05], [-1.3, 3.72, 49.64], [-5.45, 7.71, 49.63], [-1.27, 7.78, 49.58], [-5.47, 3.79, 49.58], [-3.38, 7.74, 48.28], [-3.36, 3.75, 48.28], [-7.4, 3.77, 48.02], [-7.32, 7.76, 48.02], [-3.33, 5.75, 46.95], [-3.41, 1.76, 46.95], [-7.35, 1.77, 46.67], [-7.38, 5.76, 46.67], [-1.5, 1.77, 45.39], [-5.24, 5.76, 45.39], [-1.48, 5.74, 45.35], [-5.26, 1.76, 45.35], [-2.01, 7.76, 44.05], [-4.72, 3.77, 44.05], [-2.2, 3.75, 44.04], [-4.54, 7.74, 44.04], [-0.55, 7.75, 42.08], [-6.19, 3.77, 42.08], [-0.73, 3.75, 42.06], [-6.01, 7.74, 42.07], [-1.27, 5.76, 40.76], [-5.47, 1.77, 40.77], [-1.25, 1.75, 40.73], [-5.49, 5.75, 40.73], [-3.38, 1.76, 39.4], [-3.36, 5.75, 39.4], [-7.39, 5.76, 39.19], [-7.33, 1.76, 39.19], [-3.33, 7.75, 38.06], [-3.4, 3.76, 38.06], [-7.36, 3.76, 37.85], [-7.37, 7.75, 37.84], [-1.5, 3.77, 36.52], [-5.24, 7.76, 36.52], [-1.48, 7.74, 36.48], [-5.26, 3.76, 36.48], [-2.01, 1.77, 35.18], [-4.72, 5.77, 35.18], [-2.2, 5.75, 35.16], [-4.54, 1.76, 35.16], [-0.55, 1.77, 33.21], [-6.19, 5.76, 33.21], [-0.73, 5.75, 33.19], [-6.01, 1.76, 33.19], [-1.27, 7.76, 31.89], [-5.47, 3.77, 31.89], [-1.25, 3.75, 31.85], [-5.49, 7.74, 31.85], [-3.37, 3.76, 30.56], [-3.38, 7.75, 30.5], [-7.38, 7.76, 30.3], [-7.33, 3.77, 30.32], [-3.31, 1.79, 29.18], [-3.46, 5.72, 29.17], [-7.31, 5.76, 28.96], [-7.34, 1.78, 28.98], [-1.5, 5.77, 27.71], [-5.24, 1.87, 27.65], [-1.43, 1.8, 27.6], [-5.28, 5.63, 27.52], [-1.9, 3.83, 26.33], [-4.95, 7.79, 26.42], [-2.47, 7.76, 26.65], [-4.32, 3.66, 26.02]], "largest_force_eV_per_A": 0.011}, "notes_on_the_results": {"warnings": ["ZnSe's bare levels, and so the dipole, are those of its partly filled plane, and may be far from a real surface's. So may the line-up, where the crystals hardly bond.", "Alone, the slab of ZnSe has rearranged, moving an atom of Zn by 1.2 Å. Its bare levels are that slab's, and the work is measured against it."]}, "run_times": ["structure search with the learned potential PET-MAD and D3 (128 atoms): 241 s on 16 vCPUs (AMD EPYC).", "r²SCAN+rVV10 potentials and edges of a bulk crystal in our DFT code, 2 runs (2 to 24 atoms): 5 to 14 s each on 16 vCPUs (AMD EPYC, Intel Xeon).", "HSE06 band edges of a bulk crystal in our DFT code (2 atoms): 6 s on 16 vCPUs (AMD EPYC).", "HSE06 band edges of a bulk crystal in our DFT code (24 atoms): 10 s on 60 vCPUs (AMD EPYC).", "r²SCAN+rVV10 relaxation of a slab in our DFT code, 5 runs (56 to 128 atoms): 33 to 300 s each on 16 vCPUs (AMD EPYC).", "r²SCAN+rVV10 single point of a slab in our DFT code, 5 runs (56 to 128 atoms): 73 to 389 s each on 16 vCPUs (AMD EPYC, Intel Xeon)."]}